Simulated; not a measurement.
{"material": "R-3m Bi₂Te₃(0001) on Fm-3m MgO(100)", "family": "junctions of semiconductors and insulators", "design": {"substrate": "MgO", "film": "Bi2Te3", "fit": 1}, "method": "One abrupt interface between two stoichiometric slabs in vacuum, at 0 K, with the film strained to the substrate. Indices are on the axes of each space group's standard setting. Each crystal was relaxed beforehand in r²SCAN+rVV10 in VASP. The learned potential PET-MAD ranked its faces and endings, and with D3 chose the arrangement, and but for magnetic metals and some other magnets set the film's thinning and inner displacements and each slab's far face, which DFT holds as they are. r²SCAN+rVV10 in our DFT code (PAW, 480 eV, dipole correction) relaxed up to 6 Å on each side of the interface, and the same atoms of each slab alone, for up to three pairs of endings. The values are those of the pair with the highest work of separation less the cost of its two cuts, which is the potential's. Band edges are those of the unstrained bulk crystals in HSE06, plus any spin–orbit shift, lined up by the atoms' potentials in each slab's middle, and followed to the interface along any field there. The spin–orbit shifts of Bi₂Te₃ are HSE06's own, on that build. They're how far the whole zone's edges move, against the mean potential, when the coupling is turned on.", "check_against_measurements": {"summary": "The valence offsets were compared with published measurements on 103 pairs, whatever face was measured, and the conduction offsets on 40, many of them derived from measured gaps. They were 0.91 and 0.93 eV off (root mean square). Half of the valence offsets were within 0.38 eV, but 19 missed by over 1 eV, and the worst by 3.9 eV. Sorted afterwards, those with a face that is said to be made neutral by a partly filled plane, or with a warning of a field, did no better than predicting no change, and those with a gap of over 6 eV were about 1.2 eV off. The work and the dipole are unchecked. About a fifth of the library was added after this comparison: most of its magnets, ordered alloys and semimetals, every crystal of over 24 atoms, and those with Pr, Nd or a noble gas.", "properties": {"valence offset": {"bar": "missed, with a mean error in a change of 0.92 eV, against a bar of 0.35 and 1.76 for predicting no change", "least_change_taken_as_resolved": "0.95 eV"}, "conduction offset": {"bar": "missed, with a mean error in a change of 0.70 eV, against a bar of 0.35 and 1.42 for predicting no change", "least_change_taken_as_resolved": "0.95 eV"}}}, "known_limit": "Our DFT code often warns that a k-mesh, which is shifted off Γ, lacks the crystal's symmetry. For 107 bulk crystals with that warning, the HSE06 gaps were within 0.1 eV of VASP's. Its effect on the slabs is untested.", "warnings": ["Nothing tests how far the two crystals would react in time, or whether this interface could be grown. Other faces, endings or oxygen contents can give very different values."], "caution": "Some of these results are doubtful; see the notes after them.", "substrate": {"formula": "MgO", "space_group": "Fm-3m", "lattice_lengths_A": [4.185, 4.185, 4.185], "face": "(100)", "cells_in_the_ending": 1, "outer_planes_before_relaxing": "MgO, MgO at 2.1 Å", "on_the_relaxed_bare_face": "each element's outermost atom lies at a depth of 0.0 Å for O and 0.0 Å for Mg", "hse06_gap_eV": 6.69, "r2scan_rvv10_gap_without_spin_orbit_coupling_eV": 5.78, "spin_orbit_coupling_included": false, "bare_ionisation_energy_eV": 6.3, "bare_electron_affinity_eV": -0.39}, "film": {"formula": "Bi2Te3", "space_group": "R-3m", "lattice_lengths_A": [4.393, 4.393, 31.582], "face": "(0001)", "cells_in_the_ending": 1, "outer_planes_before_relaxing": "Te, Bi at 1.7 Å", "on_the_relaxed_bare_face": "each element's outermost atom lies at a depth of 0.0 Å for Te and 1.8 Å for Bi", "note": "The lattice lengths are the unstrained crystal's, and the bare levels the strained film's.", "hse06_gap_eV": 0.08, "r2scan_rvv10_gap_without_spin_orbit_coupling_eV": 0.72, "spin_orbit_coupling_included": true, "bare_ionisation_energy_eV": 5.2, "bare_electron_affinity_eV": 5.11}, "fit": "5 cells of Bi₂Te₃(0001) on 9 of MgO(100), with [1-210] along [001], in 78.8 Å² and 237 atoms; the film is strained by −1.0% and −4.7% in the plane and +3.5% along its normal", "values": {"valence_offset_eV": 1.15, "conduction_offset_eV": -5.46, "work_of_separation_J_per_m2": 0.32, "shortest_distance_across_A": 3.42, "interface_dipole_eV": 0.05, "alignment": "straddling (type I), with the lower conduction edge in Bi₂Te₃ and the higher valence edge in Bi₂Te₃"}, "standard_errors": {}, "definitions": {"valence_offset_eV": "The film's valence edge less the substrate's.", "conduction_offset_eV": "The film's conduction edge less the substrate's.", "work_of_separation_J_per_m2": "The energy to part the interface into two relaxed slabs, with the film still strained.", "shortest_distance_across_A": "The shortest distance between an atom of the substrate and one of the film.", "interface_dipole_eV": "How far joining raises the film's levels against the substrate's, from where a common vacuum level puts them."}, "search": ["the learned potential PET-MAD, with D3's dispersion, relaxed 32 placings, and has a work of separation of 0.51 J/m² for this one", "MgO ends, before relaxing and in one cell of its face, in MgO, MgO at 2.1 Å", "Bi₂Te₃ ends, before relaxing and in one cell of its face, in Te, Bi at 1.7 Å"], "other_endings": [], "bonding": "shortest distance across 3.42 Å (Te–O, the film's atom first); contacts within 1.17 times their covalent radii and 0.7 Å of both atoms' shortest: none", "structure": {"cell_A": [[2.959, 2.959, 0.0], [-14.795, 11.836, 0.0], [0.0, 0.0, 64.0]], "symbols": "Mg O Mg O Mg O Mg O Mg O Mg O Mg O Mg O Mg O Mg O Mg O Mg O Mg O Mg O Mg O Mg O Mg O Mg O Mg O Mg O Mg O Mg O Mg O Mg O Mg O Mg O Mg O Mg O Mg O Mg O Mg O Mg O Mg O Mg O Mg O Mg O Mg O Mg O Mg O Mg O Mg O Mg O Mg O Mg O Mg O Mg O Mg O Mg O Mg O Mg O Mg O Mg O Mg O Mg O Mg O Mg O Mg O Mg O Mg O Mg O Mg O Mg O Mg O Mg O Mg O Mg O Mg O Mg O Mg O Mg O Mg O Mg O Mg O Mg O Mg O Mg O Mg O Mg O Mg O Mg O Mg O Te Bi Te Bi Te Te Bi Te Bi Te Te Bi Te Bi Te Te Bi Te Bi Te Te Bi Te Bi Te Te Bi Te Bi Te Te Bi Te Bi Te Te Bi Te Bi Te Te Bi Te Bi Te Te Bi Te Bi Te Te Bi Te Bi Te Te Bi Te Bi Te Te Bi Te Bi Te Te Bi Te Bi Te Te Bi Te Bi Te", "substrate_atoms": 162, "positions_from_the_learned_potential_A": [[-11.84, 11.84, 7.25], [-10.36, 13.32, 7.24], [-10.36, 13.32, 9.34], [-11.84, 11.84, 9.36], [-11.84, 11.84, 11.43], [-10.36, 13.32, 11.45], [-10.36, 13.32, 13.53], [0.0, 0.0, 13.53], [-11.84, 11.84, 15.63], [-10.36, 13.32, 15.63], [-10.36, 13.32, 17.72], [-8.88, 11.84, 17.72], [-11.84, 11.84, 19.83], [-10.36, 13.32, 19.79], [-10.36, 13.32, 21.92], [-11.83, 11.84, 21.88], [-11.83, 11.83, 24.01], [-10.36, 13.32, 23.99], [-8.88, 8.88, 7.25], [-7.4, 10.36, 7.24], [-7.4, 10.36, 9.34], [-8.88, 8.88, 9.36], [-8.88, 8.88, 11.43], [-7.4, 10.36, 11.45], [-7.4, 10.36, 13.53], [-8.88, 11.84, 13.53], [-8.88, 8.88, 15.63], [-7.4, 10.36, 15.63], [-7.4, 10.36, 17.72], [-5.92, 8.88, 17.72], [-8.88, 8.88, 19.83], [-7.4, 10.36, 19.79], [-7.4, 10.36, 21.92], [-8.87, 8.88, 21.89], [-8.87, 8.88, 24.02], [-7.39, 10.37, 23.99], [-8.88, 11.84, 7.25], [-10.36, 10.36, 7.24], [-10.36, 10.36, 9.34], [-8.88, 11.84, 9.36], [-8.88, 11.84, 11.43], [-10.36, 10.36, 11.45], [-10.36, 10.36, 13.53], [-11.84, 11.84, 13.53], [-8.88, 11.84, 15.63], [-10.36, 10.36, 15.63], [-10.36, 10.36, 17.72], [-8.88, 8.88, 17.72], [-8.88, 11.84, 19.83], [-10.35, 10.36, 19.79], [-10.35, 10.36, 21.92], [-8.87, 11.84, 21.88], [-8.87, 11.84, 24.04], [-10.34, 10.37, 23.98], [-5.92, 5.92, 7.25], [-4.44, 7.4, 7.24], [-4.44, 7.4, 9.34], [-5.92, 5.92, 9.36], [-5.92, 5.92, 11.43], [-4.44, 7.4, 11.45], [-4.44, 7.4, 13.53], [-5.92, 8.88, 13.53], [-5.92, 5.92, 15.63], [-4.44, 7.4, 15.63], [-4.44, 7.4, 17.72], [-2.96, 5.92, 17.72], [-5.92, 5.92, 19.83], [-4.44, 7.4, 19.79], [-4.44, 7.4, 21.92], [-5.92, 5.91, 21.89], [-5.92, 5.91, 24.02], [-4.45, 7.39, 23.99], [-5.92, 8.88, 7.25], [-7.4, 7.4, 7.24], [-7.4, 7.4, 9.34], [-5.92, 8.88, 9.36], [-5.92, 8.88, 11.43], [-7.4, 7.4, 11.45], [-7.4, 7.4, 13.53], [-8.88, 8.88, 13.53], [-5.92, 8.88, 15.63], [-7.4, 7.4, 15.63], [-7.4, 7.4, 17.72], [-5.92, 5.92, 17.72], [-5.92, 8.88, 19.83], [-7.4, 7.4, 19.79], [-7.4, 7.39, 21.92], [-5.92, 8.88, 21.89], [-5.92, 8.87, 24.03], [-7.4, 7.38, 23.98], [-2.96, 2.96, 7.25], [-1.48, 4.44, 7.24], [-1.48, 4.44, 9.34], [-2.96, 2.96, 9.36], [-2.96, 2.96, 11.43], [-1.48, 4.44, 11.45], [-1.48, 4.44, 13.53], [-2.96, 5.92, 13.53], [-2.96, 2.96, 15.63], [-1.48, 4.44, 15.63], [-1.48, 4.44, 17.72], [-0.0, 2.96, 17.72], [-2.96, 2.96, 19.83], [-1.48, 4.44, 19.79], [-1.48, 4.44, 21.92], [-2.95, 2.96, 21.89], [-2.95, 2.96, 24.04], [-1.47, 4.45, 23.98], [-2.96, 5.92, 7.25], [-4.44, 4.44, 7.24], [-4.44, 4.44, 9.34], [-2.96, 5.92, 9.36], [-2.96, 5.92, 11.43], [-4.44, 4.44, 11.45], [-4.44, 4.44, 13.53], [-5.92, 5.92, 13.53], [-2.96, 5.92, 15.63], [-4.44, 4.44, 15.63], [-4.44, 4.44, 17.72], [-2.96, 2.96, 17.72], [-2.96, 5.92, 19.83], [-4.44, 4.44, 19.79], [-4.43, 4.44, 21.92], [-2.96, 5.92, 21.89], [-2.95, 5.92, 24.02], [-4.43, 4.44, 23.99], [2.96, 2.96, 7.25], [1.48, 1.48, 7.24], [1.48, 1.48, 9.34], [2.96, 2.96, 9.36], [2.96, 2.96, 11.43], [1.48, 1.48, 11.45], [1.48, 1.48, 13.53], [-0.0, 2.96, 13.53], [0.0, 0.0, 15.63], [1.48, 1.48, 15.63], [1.48, 1.48, 17.72], [-11.84, 11.84, 17.72], [-11.84, 14.79, 19.83], [1.48, 1.48, 19.79], [-13.32, 13.31, 21.92], [-11.84, 14.79, 21.88], [-11.84, 14.79, 24.04], [-13.32, 13.3, 23.98], [-0.0, 2.96, 7.25], [-1.48, 1.48, 7.24], [-1.48, 1.48, 9.34], [-0.0, 2.96, 9.36], [-0.0, 2.96, 11.43], [-1.48, 1.48, 11.45], [-1.48, 1.48, 13.53], [-2.96, 2.96, 13.53], [-0.0, 2.96, 15.63], [-1.48, 1.48, 15.63], [-1.48, 1.48, 17.72], [2.96, 2.96, 17.72], [0.0, 2.96, 19.83], [-1.48, 1.48, 19.79], [-1.48, 1.48, 21.92], [0.0, 2.96, 21.89], [0.0, 2.96, 24.01], [-1.48, 1.47, 23.99], [-7.91, 6.42, 56.76], [-5.52, 6.99, 54.99], [-3.12, 7.55, 52.88], [-7.83, 6.33, 50.79], [-5.45, 6.91, 49.01], [-3.14, 7.55, 45.88], [-3.71, 5.17, 44.1], [-5.48, 6.94, 42.0], [-3.1, 7.52, 39.89], [-3.67, 5.13, 38.11], [-5.51, 6.96, 34.99], [-3.12, 7.54, 33.21], [-7.82, 6.32, 31.08], [-5.4, 6.89, 29.01], [-3.02, 7.46, 27.23], [-3.77, 5.24, 56.76], [-1.38, 5.8, 54.99], [-1.94, 3.41, 52.88], [-3.69, 5.15, 50.79], [-1.3, 5.72, 49.01], [-1.96, 3.41, 45.88], [0.43, 3.99, 44.1], [-1.33, 5.75, 42.0], [-1.91, 3.38, 39.89], [0.47, 3.95, 38.11], [-1.36, 5.78, 34.99], [-1.94, 3.4, 33.21], [-3.69, 5.13, 31.08], [-1.29, 5.69, 29.0], [-1.88, 3.29, 27.23], [0.38, 4.05, 56.76], [-0.19, 1.66, 54.99], [2.2, 2.22, 52.88], [0.45, 3.97, 50.79], [-0.12, 1.58, 49.01], [2.19, 2.23, 45.88], [-13.18, 11.68, 44.1], [-0.15, 1.61, 42.0], [-12.57, 14.03, 39.89], [-13.14, 11.64, 38.11], [-0.18, 1.64, 34.99], [2.21, 2.21, 33.21], [0.48, 3.97, 31.08], [-0.09, 1.56, 29.0], [-12.47, 14.0, 27.22], [-13.23, 11.75, 56.76], [-10.84, 12.31, 54.99], [-11.41, 9.92, 52.88], [-13.16, 11.66, 50.79], [-10.77, 12.23, 49.01], [-11.42, 9.92, 45.88], [-9.04, 10.5, 44.1], [-10.8, 12.26, 42.0], [-11.38, 9.89, 39.89], [-9.0, 10.46, 38.11], [-10.83, 12.29, 34.99], [-11.41, 9.91, 33.21], [-13.17, 11.63, 31.07], [-10.75, 12.2, 29.0], [-11.35, 9.77, 27.22], [-9.09, 10.56, 56.76], [-9.66, 8.17, 54.99], [-7.27, 8.73, 52.88], [-9.01, 10.48, 50.79], [-9.59, 8.09, 49.01], [-7.28, 8.74, 45.88], [-7.86, 6.36, 44.1], [-9.62, 8.12, 42.0], [-7.24, 8.7, 39.89], [-7.81, 6.32, 38.11], [-9.65, 8.15, 34.99], [-7.26, 8.72, 33.21], [-8.99, 10.48, 31.08], [-9.56, 8.06, 29.0], [-7.14, 8.65, 27.23]], "relaxed_positions_A": [[-11.84, 11.84, 7.25], [-10.36, 13.32, 7.24], [-10.36, 13.32, 9.34], [-11.84, 11.84, 9.36], [-11.84, 11.84, 11.43], [-10.36, 13.32, 11.45], [-10.36, 13.32, 13.53], [0.0, 0.0, 13.53], [-11.84, 11.84, 15.63], [-10.36, 13.32, 15.63], [-10.36, 13.32, 17.72], [-8.88, 11.84, 17.72], [-11.84, 11.84, 19.82], [-10.36, 13.32, 19.82], [-10.36, 13.32, 21.93], [-11.84, 11.84, 21.92], [-11.84, 11.84, 24.01], [-10.36, 13.32, 24.04], [-8.88, 8.88, 7.25], [-7.4, 10.36, 7.24], [-7.4, 10.36, 9.34], [-8.88, 8.88, 9.36], [-8.88, 8.88, 11.43], [-7.4, 10.36, 11.45], [-7.4, 10.36, 13.53], [-8.88, 11.84, 13.53], [-8.88, 8.88, 15.63], [-7.4, 10.36, 15.63], [-7.4, 10.36, 17.72], [-5.92, 8.88, 17.72], [-8.88, 8.88, 19.82], [-7.4, 10.36, 19.82], [-7.4, 10.36, 21.93], [-8.88, 8.88, 21.92], [-8.88, 8.88, 24.01], [-7.4, 10.36, 24.04], [-8.88, 11.84, 7.25], [-10.36, 10.36, 7.24], [-10.36, 10.36, 9.34], [-8.88, 11.84, 9.36], [-8.88, 11.84, 11.43], [-10.36, 10.36, 11.45], [-10.36, 10.36, 13.53], [-11.84, 11.84, 13.53], [-8.88, 11.84, 15.63], [-10.36, 10.36, 15.63], [-10.36, 10.36, 17.72], [-8.88, 8.88, 17.72], [-8.88, 11.84, 19.82], [-10.36, 10.36, 19.82], [-10.36, 10.36, 21.92], [-8.88, 11.84, 21.92], [-8.88, 11.84, 24.01], [-10.35, 10.36, 24.03], [-5.92, 5.92, 7.25], [-4.44, 7.4, 7.24], [-4.44, 7.4, 9.34], [-5.92, 5.92, 9.36], [-5.92, 5.92, 11.43], [-4.44, 7.4, 11.45], [-4.44, 7.4, 13.53], [-5.92, 8.88, 13.53], [-5.92, 5.92, 15.63], [-4.44, 7.4, 15.63], [-4.44, 7.4, 17.72], [-2.96, 5.92, 17.72], [-5.92, 5.92, 19.82], [-4.44, 7.4, 19.82], [-4.44, 7.4, 21.92], [-5.92, 5.92, 21.92], [-5.92, 5.92, 24.01], [-4.44, 7.4, 24.04], [-5.92, 8.88, 7.25], [-7.4, 7.4, 7.24], [-7.4, 7.4, 9.34], [-5.92, 8.88, 9.36], [-5.92, 8.88, 11.43], [-7.4, 7.4, 11.45], [-7.4, 7.4, 13.53], [-8.88, 8.88, 13.53], [-5.92, 8.88, 15.63], [-7.4, 7.4, 15.63], [-7.4, 7.4, 17.72], [-5.92, 5.92, 17.72], [-5.92, 8.88, 19.82], [-7.4, 7.4, 19.82], [-7.4, 7.4, 21.92], [-5.92, 8.88, 21.92], [-5.92, 8.88, 24.01], [-7.4, 7.39, 24.04], [-2.96, 2.96, 7.25], [-1.48, 4.44, 7.24], [-1.48, 4.44, 9.34], [-2.96, 2.96, 9.36], [-2.96, 2.96, 11.43], [-1.48, 4.44, 11.45], [-1.48, 4.44, 13.53], [-2.96, 5.92, 13.53], [-2.96, 2.96, 15.63], [-1.48, 4.44, 15.63], [-1.48, 4.44, 17.72], [0.0, 2.96, 17.72], [-2.96, 2.96, 19.82], [-1.48, 4.44, 19.82], [-1.48, 4.44, 21.92], [-2.96, 2.96, 21.92], [-2.96, 2.96, 24.01], [-1.48, 4.44, 24.03], [-2.96, 5.92, 7.25], [-4.44, 4.44, 7.24], [-4.44, 4.44, 9.34], [-2.96, 5.92, 9.36], [-2.96, 5.92, 11.43], [-4.44, 4.44, 11.45], [-4.44, 4.44, 13.53], [-5.92, 5.92, 13.53], [-2.96, 5.92, 15.63], [-4.44, 4.44, 15.63], [-4.44, 4.44, 17.72], [-2.96, 2.96, 17.72], [-2.96, 5.92, 19.82], [-4.44, 4.44, 19.82], [-4.44, 4.44, 21.93], [-2.96, 5.92, 21.92], [-2.96, 5.92, 24.01], [-4.43, 4.44, 24.04], [2.96, 2.96, 7.25], [1.48, 1.48, 7.24], [1.48, 1.48, 9.34], [2.96, 2.96, 9.36], [2.96, 2.96, 11.43], [1.48, 1.48, 11.45], [1.48, 1.48, 13.53], [0.0, 2.96, 13.53], [0.0, 0.0, 15.63], [1.48, 1.48, 15.63], [1.48, 1.48, 17.72], [-11.84, 11.84, 17.72], [-11.84, 14.79, 19.82], [1.48, 1.48, 19.82], [-13.32, 13.31, 21.92], [-11.84, 14.79, 21.92], [-11.84, 14.79, 24.01], [-13.32, 13.31, 24.03], [-0.0, 2.96, 7.25], [-1.48, 1.48, 7.24], [-1.48, 1.48, 9.34], [-0.0, 2.96, 9.36], [-0.0, 2.96, 11.43], [-1.48, 1.48, 11.45], [-1.48, 1.48, 13.53], [-2.96, 2.96, 13.53], [0.0, 2.96, 15.63], [-1.48, 1.48, 15.63], [-1.48, 1.48, 17.72], [2.96, 2.96, 17.72], [-0.0, 2.96, 19.82], [-1.48, 1.48, 19.82], [-1.48, 1.48, 21.93], [-0.0, 2.96, 21.92], [-0.0, 2.96, 24.01], [-1.48, 1.48, 24.04], [-7.91, 6.43, 56.81], [-5.52, 7.0, 55.04], [-3.13, 7.56, 52.93], [-7.84, 6.34, 50.83], [-5.45, 6.92, 49.05], [-3.14, 7.56, 45.93], [-3.72, 5.18, 44.15], [-5.48, 6.95, 42.05], [-3.1, 7.53, 39.94], [-3.68, 5.14, 38.16], [-5.51, 6.97, 35.04], [-3.13, 7.55, 33.26], [-7.82, 6.32, 31.15], [-5.42, 6.89, 29.06], [-3.03, 7.45, 27.28], [-3.77, 5.25, 56.81], [-1.38, 5.82, 55.04], [-1.94, 3.42, 52.93], [-3.69, 5.16, 50.83], [-1.31, 5.74, 49.05], [-1.96, 3.42, 45.93], [0.42, 4.0, 44.15], [-1.34, 5.76, 42.05], [-1.92, 3.39, 39.94], [0.47, 3.96, 38.16], [-1.37, 5.79, 35.04], [-1.94, 3.41, 33.26], [-3.68, 5.14, 31.15], [-1.28, 5.71, 29.06], [-1.85, 3.3, 27.28], [0.37, 4.06, 56.81], [-0.2, 1.67, 55.04], [2.2, 2.23, 52.93], [0.45, 3.98, 50.83], [-0.13, 1.59, 49.05], [2.18, 2.24, 45.93], [-13.19, 11.69, 44.15], [-0.15, 1.62, 42.05], [-12.57, 14.04, 39.94], [-13.15, 11.65, 38.16], [-0.18, 1.65, 35.04], [2.2, 2.22, 33.26], [0.47, 3.96, 31.15], [-0.1, 1.55, 29.06], [-12.49, 13.96, 27.28], [-13.24, 11.76, 56.81], [-10.85, 12.32, 55.04], [-11.41, 9.93, 52.93], [-13.16, 11.67, 50.83], [-10.78, 12.25, 49.05], [-11.43, 9.93, 45.93], [-9.04, 10.51, 44.15], [-10.81, 12.27, 42.05], [-11.39, 9.9, 39.94], [-9.0, 10.47, 38.16], [-10.84, 12.3, 35.04], [-11.41, 9.92, 33.26], [-13.15, 11.64, 31.15], [-10.74, 12.22, 29.06], [-11.32, 9.81, 27.28], [-9.1, 10.57, 56.81], [-9.67, 8.18, 55.04], [-7.27, 8.74, 52.93], [-9.02, 10.49, 50.83], [-9.6, 8.1, 49.05], [-7.29, 8.75, 45.93], [-7.86, 6.37, 44.15], [-9.62, 8.13, 42.05], [-7.24, 8.71, 39.94], [-7.82, 6.33, 38.16], [-9.65, 8.16, 35.04], [-7.27, 8.73, 33.26], [-8.99, 10.47, 31.15], [-9.57, 8.06, 29.06], [-7.16, 8.64, 27.28]], "largest_force_eV_per_A": 0.061}, "notes_on_the_results": {"warnings": ["Spin–orbit coupling may close or invert Bi₂Te₃'s gap, so its edges may be out by a few tenths of an eV.", "The comparison with measurements had no search of the whole zone, and took every spin–orbit shift from r²SCAN, so it doesn't test how the edges of Bi₂Te₃ are found here."]}, "run_times": ["structure search with the learned potential PET-MAD and D3 (237 atoms): 235 s on 16 vCPUs (AMD EPYC).", "r²SCAN+rVV10 potentials and edges of a bulk crystal in our DFT code, 2 runs (2 to 5 atoms): 6 to 7 s each on 16 vCPUs (AMD EPYC, Intel Xeon).", "HSE06 band edges of a bulk crystal in our DFT code, 2 runs (2 to 5 atoms): 4 to 10 s each on 16 vCPUs (AMD EPYC).", "r²SCAN+rVV10 relaxation of a slab in our DFT code, 3 runs (75 to 237 atoms): 127 to 3,157 s each on 16 vCPUs (AMD EPYC, Intel Xeon).", "r²SCAN+rVV10 single point of a slab in our DFT code, 3 runs (75 to 237 atoms): 117 to 565 s each on 16 vCPUs (AMD EPYC, Intel Xeon).", "HSE06 band edges of MgO, at listed points and over the zone, in our DFT code (2 atoms): 10 s on 16 vCPUs (Intel Xeon).", "HSE06 band edges of Bi₂Te₃, at listed points and over the zone, in our DFT code (5 atoms): 14 s on 16 vCPUs (AMD EPYC).", "HSE06 band edges of Bi₂Te₃ over the zone, without and with spin–orbit coupling, each started from r²SCAN, in our DFT code (5 atoms): 174 s on 16 vCPUs (Intel Xeon)."]}